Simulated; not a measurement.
{"series": "Defects on a site of Ga in In0.5Ga0.5As ordered in (001) planes, at the charge +2", "what_changes": "the guest", "about": "These values are gathered from the members' own records, and the series may have further members that aren't given here. A pair of members is compared in the methods that have both. The methods disagree on it if two put it in opposite orders, each by more than any stated margin, and it's otherwise too close to tell if one is within that margin. Signs are counted likewise. A percentage is null where the mean size is within the margin. Agreement between methods doesn't show that they're right.", "quantities": [{"quantity": "the relaxation volume with the Fermi level tied to the conduction band's edge, in Å³", "methods_and_checks": ["Plane-wave PAW DFT, from supercells' stresses, with each method on its own lattice. Against measurements, and as a share of their mean size, HSE06 missed the volumes of 12 dopants in Si, Ge, GaAs and diamond by 20% on average, the pressure shifts of 16 levels in Si, Ge, GaAs and InP by 19%, and the traceless dipoles of 6 defects in Si and diamond by 26%, with every clear sign right. Most of those levels' shifts are largely the band's own. No other host was checked, and so no oxide or nitride."], "members": [{"member": "As on a site of Ga", "HSE06": 41.8, "DD-r²SCAN": 40.8, "r²SCAN": 40.5}, {"member": "Ir on a site of Ga", "HSE06": 33.9, "DD-r²SCAN": 32.8, "r²SCAN": 31.8}, {"member": "Sb on a site of Ga", "HSE06": 51.5, "DD-r²SCAN": 50.5, "r²SCAN": 50.2}, {"member": "Ta on a site of Ga", "HSE06": 45.0, "DD-r²SCAN": 43.9, "r²SCAN": 43.0}], "agreement": {"margin": 0.7, "all methods": {"on_each_member's_sign": {"agree": 4, "disagree": 0}, "on_each_pair's_order": {"agree": 6, "disagree": 0}}, "DD-r²SCAN against HSE06": {"on_each_member's_sign": {"agree": 4, "disagree": 0}, "on_each_pair's_order": {"agree": 6, "disagree": 0}, "mean_difference": -1.05, "mean_absolute_difference_as_percent_of_the_mean_size": 2.4, "mean_absolute_difference_in_changes_between_members_as_percent_of_their_mean_size": 0.7}, "r²SCAN against HSE06": {"on_each_member's_sign": {"agree": 4, "disagree": 0}, "on_each_pair's_order": {"agree": 6, "disagree": 0}, "mean_difference": -1.67, "mean_absolute_difference_as_percent_of_the_mean_size": 3.9, "mean_absolute_difference_in_changes_between_members_as_percent_of_their_mean_size": 5.5}}}]}